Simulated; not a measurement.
{"formula": "Sc2RhZn", "space_group": "Pmma", "property": "plasma frequency and Fermi velocity", "method": {"name": "r²SCAN", "program": "The DFT code and BoltzTraP2 26.3.1", "known_error": "In our tests on 28 metals, its plasma frequencies missed the measured ones by 13% in the median and were mostly too high, most of all in the magnets Fe and FeSn, at 1.7 and 2.6 times the measured."}, "notes": ["BoltzTraP2 interpolated the bands from 1690 irreducible k-points. The sums over the Fermi surface are at 300 K, without spin–orbit coupling. The plasma frequency is Drude's, unscreened. All electrons are taken to have one mean free path λ, which isn't calculated. Correlations that make electrons heavier are left out."], "caution": "The crystal's structure or ground state is in some doubt; see the notes after the results.", "values": {"plasma_frequency_eV": 4.1, "rms_fermi_velocity_1e5_m_per_s": 4.63, "resistivity_times_mean_free_path_1e-16_ohm_m2": 14.5, "lowest_plasma_frequency_eV": 3.14, "highest_plasma_frequency_eV": 5.05, "resistivity_times_mean_free_path_along_best_axis_1e-16_ohm_m2": 10.5, "resistivity_times_mean_free_path_along_worst_axis_1e-16_ohm_m2": 21.3}, "structure": {"cell": {"a": 4.626, "b": 3.289, "c": 9.183}, "sites": [["Sc", "2e", 0.25, 0, 0.1175], ["Sc", "2e", 0.25, 0, 0.6334], ["Rh", "2f", 0.25, 0.5, 0.8732], ["Zn", "2f", 0.25, 0.5, 0.374]], "relaxed_in": "r²SCAN", "starting_structure": "a guess, made by putting other elements into another crystal's structure, and relaxing or resizing it with learned potentials"}, "ground_state": {"method": "r²SCAN", "program": "dft", "energy_above_hull_meV_per_atom": 10, "magnetic_order": "none"}, "notes_on_the_results": {"notes": ["The plasma frequency is 5.05 eV along b, 3.89 along a and 3.14 along c, with a root mean square of 4.10. On their own k-mesh, these sums have 0.52 states per eV and atom at the Fermi level.", "The resistivity times λ is 10.5 × 10⁻¹⁶ Ω m² along b, 15.5 along a and 21.3 along c, with a harmonic mean of 14.5.", "The remaining notes are on the crystal's structure and ground state.", "Learned potentials relaxed some other structures of this formula and put them higher, and DFT didn't calculate them, so one may still be lower."]}, "run_times": {"this_property": ["r²SCAN single point with band energies (8 atoms, 288 k-points, bands at 107 k-points): 21 s on 4 vCPUs (AMD EPYC).", "r²SCAN single point with band energies, 6 runs (8 atoms, 288 k-points): from 9 s (bands at 249 k-points) to 20 s (bands at 1,690 k-points) on 16 vCPUs (AMD EPYC), summing to 75 s.", "BoltzTraP2, band interpolation and Boltzmann transport, 4 runs (8 atoms): from 5 s (6 bands, 107 irreducible k-points) to 21 s (7 bands, 1,690 irreducible k-points) on 4 vCPUs (AMD EPYC), summing to 39 s.", "Together these used 24 vCPU-minutes."]}}